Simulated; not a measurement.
{"material": "Cc BiScO₃(010) on F-43m GaAs(110)", "family": "junctions of semiconductors and insulators", "design": {"substrate": "GaAs", "film": "BiScO3", "fit": 1}, "method": "One abrupt interface between two stoichiometric slabs in vacuum, at 0 K, with the film strained to the substrate. Indices are on the axes of each space group's standard setting. Each crystal was relaxed beforehand in r²SCAN+rVV10 in VASP. The learned potential PET-MAD ranked its faces and endings, and with D3 chose the arrangement, and but for magnetic metals and some other magnets set the film's thinning and inner displacements and each slab's far face, which DFT holds as they are. r²SCAN+rVV10 in our DFT code (PAW, 480 eV, dipole correction) relaxed up to 6 Å on each side of the interface, and the same atoms of each slab alone, for up to three pairs of endings. The values are those of the pair with the highest work of separation less the cost of its two cuts, which is the potential's less what the bare slabs gain in DFT. Band edges are those of the unstrained bulk crystals in HSE06, plus any spin–orbit shift from r²SCAN in VASP, lined up by the atoms' potentials in each slab's middle, and followed to the interface along any field there.", "check_against_measurements": {"summary": "The valence offsets were compared with published measurements on 103 pairs, whatever face was measured, and the conduction offsets on 40, many of them derived from measured gaps. They were 0.91 and 0.93 eV off (root mean square). Half of the valence offsets were within 0.38 eV, but 19 missed by over 1 eV, and the worst by 3.9 eV. Sorted afterwards, those with a face that is said to be made neutral by a partly filled plane, or with a warning of a field, did no better than predicting no change, and those with a gap of over 6 eV were about 1.2 eV off. The work and the dipole are unchecked. About a fifth of the library was added after this comparison: most of its magnets, ordered alloys and semimetals, every crystal of over 24 atoms, and those with Pr, Nd or a noble gas.", "properties": {"valence offset": {"bar": "missed, with a mean error in a change of 0.92 eV, against a bar of 0.35 and 1.76 for predicting no change", "least_change_taken_as_resolved": "0.95 eV"}, "conduction offset": {"bar": "missed, with a mean error in a change of 0.70 eV, against a bar of 0.35 and 1.42 for predicting no change", "least_change_taken_as_resolved": "0.95 eV"}}}, "known_limit": "Our DFT code often warns that a k-mesh, which is shifted off Γ, lacks the crystal's symmetry. For 107 bulk crystals with that warning, the HSE06 gaps were within 0.1 eV of VASP's. Its effect on the slabs is untested.", "warnings": ["Nothing tests how far the two crystals would react in time, or whether this interface could be grown. Other faces, endings or oxygen contents can give very different values."], "caution": "Some of these results are doubtful; see the notes after them.", "substrate": {"formula": "GaAs", "space_group": "F-43m", "lattice_lengths_A": [5.65, 5.65, 5.65], "face": "(110)", "cells_in_the_ending": 1, "outer_planes_before_relaxing": "GaAs, GaAs at 2.0 Å", "on_the_relaxed_bare_face": "each element's outermost atom lies at a depth of 0.0 Å for As and 0.7 Å for Ga", "hse06_gap_eV": 1.31, "r2scan_rvv10_gap_without_spin_orbit_coupling_eV": 1.02, "spin_orbit_coupling_included": true, "bare_ionisation_energy_eV": 5.16, "bare_electron_affinity_eV": 3.86}, "film": {"formula": "BiScO3", "space_group": "Cc", "lattice_lengths_A": [9.855, 5.791, 10.05], "face": "(010)", "cells_in_the_ending": 1, "outer_planes_before_relaxing": "O₄, Bi₂O₂ at 0.9 Å, Sc₄ at 1.3 Å, Bi₂O₂ at 1.7 Å", "on_the_relaxed_bare_face": "each element's outermost atom lies at a depth of 0.0 Å for Bi, 0.5 Å for O and 1.6 Å for Sc", "note": "The lattice lengths are the unstrained crystal's, and the bare levels the strained film's.", "hse06_gap_eV": 3.59, "r2scan_rvv10_gap_without_spin_orbit_coupling_eV": 3.1, "spin_orbit_coupling_included": true, "bare_ionisation_energy_eV": 6.49, "bare_electron_affinity_eV": 2.9}, "fit": "1 cell of BiScO₃(010) on 4 of GaAs(110), with [100] along [1-1-1], in 90.3 Å² and 236 atoms; the film is strained by −0.6% and −3.4% in the plane and +1.7% along its normal", "values": {"valence_offset_eV": -1.93, "conduction_offset_eV": 0.35, "work_of_separation_J_per_m2": 0.82, "shortest_distance_across_A": 1.81, "interface_dipole_eV": -0.6, "alignment": "straddling (type I), with the lower conduction edge in GaAs and the higher valence edge in GaAs"}, "standard_errors": {}, "definitions": {"valence_offset_eV": "The film's valence edge less the substrate's.", "conduction_offset_eV": "The film's conduction edge less the substrate's.", "work_of_separation_J_per_m2": "The energy to part the interface into two relaxed slabs, with the film still strained.", "shortest_distance_across_A": "The shortest distance between an atom of the substrate and one of the film.", "interface_dipole_eV": "How far joining raises the film's levels against the substrate's, from where a common vacuum level puts them."}, "search": ["the learned potential PET-MAD, with D3's dispersion, relaxed 32 placings, and has a work of separation of 0.82 J/m² for this one", "GaAs ends, before relaxing and in one cell of its face, in GaAs, GaAs at 2.0 Å", "BiScO₃ ends, before relaxing and in one cell of its face, in O₄, Bi₂O₂ at 0.9 Å, Sc₄ at 1.3 Å, Bi₂O₂ at 1.7 Å"], "other_endings": [], "bonding": "shortest distance across 1.81 Å (O–Ga, the film's atom first); contacts within 1.17 times their covalent radii and 0.7 Å of both atoms' shortest: O–Ga 3.3 per nm² at 1.81–1.96 Å, Bi–As 2.2 per nm² at 2.73–2.75 Å", "structure": {"cell_A": [[7.99, 5.65, 0.0], [-7.99, 5.65, 0.0], [0.0, 0.0, 57.6]], "symbols": "Ga As Ga As Ga As Ga As Ga As Ga As Ga As Ga As Ga As Ga As Ga As Ga As Ga As Ga As Ga As Ga As Ga As Ga As Ga As Ga As Ga As Ga As Ga As Ga As Ga As Ga As Ga As Ga As Ga As Ga As Ga As Ga As Ga As Ga As Ga As Ga As Ga As Ga As Ga As Ga As Ga As Ga As Ga As Ga As Ga As Ga As Ga As Ga As O O O O O O Bi Bi Sc Sc Sc Sc Bi Bi O O O O O O O O O O O O Bi Bi Sc Sc Sc Sc Bi Bi O O O O O O O O O O O O Bi Bi Sc Sc Sc Sc Bi Bi O O O O O O O O O O O O Bi Bi Sc Sc Sc Sc Bi Bi O O O O O O O O O O O O Bi Bi Sc Sc Sc Sc Bi Bi O O O O O O O O O O O O Bi Bi Sc Sc Sc Sc Bi Bi O O O O O O O O O O O O Bi Bi Sc Sc Sc Sc Bi Bi O O O O O O", "substrate_atoms": 96, "positions_from_the_learned_potential_A": [[-2.0, 8.07, 7.2], [-4.0, 6.88, 6.53], [-4.0, 5.66, 8.69], [5.99, 4.25, 8.79], [-2.0, 8.46, 10.79], [-4.0, 7.04, 10.75], [-3.99, 5.65, 12.77], [5.99, 4.24, 12.77], [-2.0, 8.47, 14.76], [-3.99, 7.06, 14.76], [-3.99, 5.65, 16.76], [5.99, 4.24, 16.76], [-2.0, 8.47, 18.76], [-3.99, 7.06, 18.76], [-3.99, 5.65, 20.76], [5.99, 4.24, 20.76], [-2.0, 8.47, 22.75], [-3.99, 7.06, 22.75], [-3.98, 5.7, 24.79], [-2.0, 9.86, 24.8], [-2.02, 8.55, 26.94], [-4.0, 7.1, 26.83], [-3.93, 5.47, 28.64], [5.89, 4.26, 29.08], [1.99, 2.42, 7.2], [-0.01, 1.23, 6.53], [-0.0, 0.01, 8.69], [1.99, 4.25, 8.79], [2.0, 2.81, 10.79], [-0.0, 1.39, 10.75], [0.0, 0.0, 12.77], [2.0, 4.24, 12.77], [2.0, 2.82, 14.76], [-0.0, 1.41, 14.76], [0.0, 0.0, 16.76], [2.0, 4.24, 16.76], [2.0, 2.82, 18.76], [0.0, 1.41, 18.76], [-0.0, 0.0, 20.76], [2.0, 4.24, 20.76], [2.0, 2.82, 22.75], [-0.0, 1.41, 22.75], [-0.0, 11.27, 24.71], [1.99, 4.23, 24.78], [2.04, 2.93, 26.88], [0.06, 1.44, 26.67], [-0.15, 11.01, 28.29], [2.06, 4.09, 29.01], [1.99, 8.07, 7.2], [-0.01, 6.88, 6.53], [-0.0, 5.66, 8.69], [-6.0, 4.25, 8.79], [2.0, 8.46, 10.79], [-0.0, 7.04, 10.75], [0.0, 5.65, 12.77], [-5.99, 4.24, 12.77], [2.0, 8.47, 14.76], [-0.0, 7.06, 14.76], [-0.0, 5.65, 16.76], [2.0, 9.89, 16.76], [2.0, 8.47, 18.76], [0.0, 7.06, 18.76], [-0.0, 5.65, 20.76], [2.0, 9.89, 20.76], [2.0, 8.47, 22.75], [0.0, 7.06, 22.75], [-0.01, 5.66, 24.76], [-5.97, 4.27, 24.7], [1.97, 8.42, 26.6], [-0.03, 7.07, 26.76], [0.2, 5.61, 28.72], [1.94, 9.84, 28.57], [-2.0, 2.42, 7.2], [3.99, 6.88, 6.53], [3.99, 5.66, 8.69], [-2.0, 4.25, 8.79], [-2.0, 2.81, 10.79], [3.99, 7.04, 10.75], [3.99, 5.65, 12.77], [-2.0, 4.24, 12.77], [-2.0, 2.82, 14.76], [3.99, 7.06, 14.76], [3.99, 5.65, 16.76], [-2.0, 4.24, 16.76], [-2.0, 2.82, 18.76], [3.99, 7.06, 18.76], [3.99, 5.65, 20.76], [-2.0, 4.24, 20.76], [-2.0, 2.82, 22.75], [3.99, 7.06, 22.75], [4.0, 5.62, 24.74], [-2.0, 4.25, 24.71], [-1.98, 2.74, 26.61], [3.98, 7.06, 26.7], [3.85, 5.72, 28.74], [-1.87, 4.18, 28.49], [4.44, 5.0, 51.07], [0.19, 2.07, 50.95], [-4.65, 7.87, 50.69], [-0.46, 9.99, 50.64], [-2.04, 6.56, 50.29], [1.73, 6.54, 50.04], [-2.38, 9.22, 50.15], [1.64, 3.24, 50.12], [-0.24, 6.29, 49.53], [3.72, 6.15, 49.68], [-3.93, 6.4, 49.58], [-0.06, 0.46, 49.82], [1.68, 8.83, 49.44], [-2.16, 3.31, 49.31], [-5.95, 5.64, 49.33], [5.96, 6.64, 49.23], [-0.42, 4.68, 48.42], [3.76, 8.06, 48.84], [-0.08, 7.9, 48.39], [-3.37, 4.84, 48.26], [0.8, 2.19, 48.25], [4.12, 4.96, 48.08], [-0.25, 10.92, 47.79], [-4.23, 7.43, 47.88], [1.95, 9.3, 47.25], [-2.01, 2.8, 47.17], [-6.1, 6.26, 47.23], [5.86, 6.14, 47.09], [-4.06, 3.47, 46.82], [-0.03, 3.48, 46.77], [-0.09, 9.12, 46.72], [3.88, 3.43, 46.71], [-2.16, 6.19, 46.45], [1.91, 6.37, 46.34], [-2.08, 8.66, 46.34], [1.91, 4.01, 46.29], [3.56, 7.54, 45.49], [-0.59, 4.97, 45.47], [-3.76, 5.0, 45.47], [0.43, 7.62, 45.42], [4.43, 4.8, 45.15], [0.23, 2.18, 45.1], [-4.58, 7.81, 45.09], [-0.43, 10.36, 45.07], [-2.09, 6.79, 44.22], [1.9, 5.76, 44.22], [-2.09, 9.19, 44.17], [1.85, 3.36, 44.16], [-0.1, 6.28, 43.83], [3.9, 6.28, 43.82], [-4.09, 6.28, 43.8], [-0.11, 0.63, 43.79], [1.86, 9.01, 43.46], [-2.08, 3.54, 43.45], [-6.09, 5.76, 43.4], [5.9, 6.79, 43.4], [-0.43, 4.72, 42.55], [3.41, 7.8, 42.52], [0.23, 7.83, 42.52], [-3.57, 4.79, 42.48], [0.43, 1.97, 42.2], [4.22, 5.0, 42.15], [-0.59, 10.63, 42.14], [-4.43, 7.54, 42.13], [1.9, 9.61, 41.27], [-2.09, 2.93, 41.27], [-6.08, 6.36, 41.23], [5.85, 6.18, 41.21], [-4.1, 3.45, 40.88], [-0.1, 3.45, 40.87], [-0.1, 9.1, 40.86], [3.89, 3.45, 40.84], [-2.14, 6.18, 40.52], [1.91, 6.36, 40.5], [-2.1, 8.58, 40.46], [1.9, 3.96, 40.46], [3.56, 7.54, 39.6], [-0.59, 4.97, 39.58], [-3.76, 5.0, 39.57], [0.43, 7.62, 39.53], [4.43, 4.8, 39.26], [0.23, 2.18, 39.21], [-4.58, 7.81, 39.2], [-0.43, 10.36, 39.18], [-2.09, 6.79, 38.32], [1.9, 5.76, 38.32], [-2.09, 9.19, 38.28], [1.85, 3.36, 38.26], [-0.1, 6.28, 37.94], [3.9, 6.28, 37.92], [-4.09, 6.28, 37.91], [-0.11, 0.63, 37.9], [1.86, 9.01, 37.57], [-2.08, 3.54, 37.55], [-6.09, 5.76, 37.51], [5.9, 6.79, 37.51], [-0.43, 4.72, 36.65], [3.41, 7.8, 36.63], [0.23, 7.83, 36.63], [-3.57, 4.79, 36.58], [0.48, 2.02, 36.4], [4.27, 4.96, 36.27], [-0.52, 10.66, 36.19], [-4.38, 7.5, 36.15], [1.9, 9.6, 35.4], [-2.09, 2.99, 35.38], [-6.12, 6.34, 35.38], [5.86, 6.19, 35.32], [-4.11, 3.42, 34.98], [-0.06, 3.46, 35.04], [-0.03, 9.09, 34.89], [3.89, 3.49, 34.92], [-2.2, 6.15, 34.75], [1.78, 6.35, 34.44], [-2.06, 8.49, 34.61], [1.96, 3.84, 34.51], [3.64, 7.61, 33.59], [-0.29, 5.24, 34.03], [-3.96, 5.08, 33.79], [0.44, 7.72, 33.39], [4.63, 4.87, 33.35], [0.12, 2.11, 33.51], [-4.25, 8.08, 32.93], [-0.46, 10.35, 33.29], [-2.1, 6.57, 32.54], [2.0, 5.76, 32.35], [-2.12, 8.91, 32.47], [1.7, 3.21, 32.27], [-0.21, 6.0, 32.11], [4.11, 6.35, 32.17], [-4.31, 6.21, 32.15], [-0.17, 0.65, 32.24], [1.8, 8.17, 30.78], [-2.37, 3.42, 31.05], [-6.27, 6.55, 31.65], [6.03, 6.89, 31.5], [-0.45, 4.15, 31.41], [3.5, 6.98, 30.2], [0.24, 6.85, 30.21], [-3.68, 5.61, 30.42]], "relaxed_positions_A": [[-2.0, 8.07, 7.2], [-4.0, 6.88, 6.53], [-4.0, 5.66, 8.69], [5.99, 4.25, 8.79], [-2.0, 8.46, 10.79], [-4.0, 7.04, 10.75], [-3.99, 5.65, 12.77], [5.99, 4.24, 12.77], [-2.0, 8.47, 14.76], [-3.99, 7.06, 14.76], [-3.99, 5.65, 16.76], [5.99, 4.24, 16.76], [-2.0, 8.47, 18.76], [-3.99, 7.06, 18.76], [-3.99, 5.65, 20.76], [5.99, 4.24, 20.76], [-2.0, 8.47, 22.75], [-3.99, 7.06, 22.75], [-3.98, 5.7, 24.79], [-2.0, 9.86, 24.8], [-2.01, 8.57, 26.93], [-3.99, 7.11, 26.83], [-3.91, 5.47, 28.64], [5.88, 4.28, 29.07], [1.99, 2.42, 7.2], [-0.01, 1.23, 6.53], [-0.0, 0.01, 8.69], [1.99, 4.25, 8.79], [2.0, 2.81, 10.79], [-0.0, 1.39, 10.75], [0.0, 0.0, 12.77], [2.0, 4.24, 12.77], [2.0, 2.82, 14.76], [0.0, 1.41, 14.76], [0.0, 0.0, 16.76], [2.0, 4.24, 16.76], [2.0, 2.82, 18.76], [0.0, 1.41, 18.76], [0.0, 0.0, 20.76], [2.0, 4.24, 20.76], [2.0, 2.82, 22.75], [0.0, 1.41, 22.75], [0.0, 11.27, 24.71], [1.99, 4.23, 24.78], [2.04, 2.94, 26.88], [0.07, 1.45, 26.66], [-0.16, 11.03, 28.3], [2.06, 4.11, 29.0], [1.99, 8.07, 7.2], [-0.01, 6.88, 6.53], [-0.0, 5.66, 8.69], [-6.0, 4.25, 8.79], [2.0, 8.46, 10.79], [-0.0, 7.04, 10.75], [0.0, 5.65, 12.77], [-5.99, 4.24, 12.77], [2.0, 8.47, 14.76], [0.0, 7.06, 14.76], [0.0, 5.65, 16.76], [2.0, 9.89, 16.76], [2.0, 8.47, 18.76], [0.0, 7.06, 18.76], [0.0, 5.65, 20.76], [2.0, 9.89, 20.76], [2.0, 8.47, 22.75], [0.0, 7.06, 22.75], [-0.01, 5.66, 24.76], [-5.97, 4.27, 24.7], [1.97, 8.42, 26.59], [-0.04, 7.07, 26.76], [0.2, 5.63, 28.74], [1.94, 9.86, 28.54], [-2.0, 2.42, 7.2], [3.99, 6.88, 6.53], [3.99, 5.66, 8.69], [-2.0, 4.25, 8.79], [-2.0, 2.81, 10.79], [3.99, 7.04, 10.75], [3.99, 5.65, 12.77], [-2.0, 4.24, 12.77], [-2.0, 2.82, 14.76], [3.99, 7.06, 14.76], [3.99, 5.65, 16.76], [-2.0, 4.24, 16.76], [-2.0, 2.82, 18.76], [3.99, 7.06, 18.76], [3.99, 5.65, 20.76], [-2.0, 4.24, 20.76], [-2.0, 2.82, 22.75], [3.99, 7.06, 22.75], [3.99, 5.62, 24.74], [-2.01, 4.26, 24.71], [-1.98, 2.74, 26.6], [3.98, 7.06, 26.7], [3.86, 5.73, 28.74], [-1.85, 4.19, 28.49], [4.44, 4.99, 51.08], [0.19, 2.06, 50.96], [-4.65, 7.86, 50.7], [-0.46, 9.98, 50.66], [-2.04, 6.55, 50.3], [1.72, 6.53, 50.06], [-2.38, 9.21, 50.17], [1.64, 3.23, 50.13], [-0.24, 6.28, 49.54], [3.72, 6.14, 49.7], [-3.94, 6.39, 49.6], [-0.07, 0.44, 49.83], [1.68, 8.82, 49.46], [-2.16, 3.29, 49.33], [-5.96, 5.63, 49.35], [5.96, 6.63, 49.24], [-0.42, 4.67, 48.44], [3.76, 8.05, 48.86], [-0.08, 7.89, 48.4], [-3.37, 4.83, 48.27], [0.8, 2.17, 48.27], [4.12, 4.95, 48.09], [-0.25, 10.9, 47.8], [-4.23, 7.42, 47.89], [1.95, 9.29, 47.26], [-2.01, 2.79, 47.18], [-6.1, 6.24, 47.25], [5.86, 6.13, 47.1], [-4.07, 3.46, 46.84], [-0.04, 3.47, 46.79], [-0.09, 9.1, 46.73], [3.88, 3.42, 46.72], [-2.17, 6.18, 46.46], [1.91, 6.36, 46.36], [-2.09, 8.64, 46.36], [1.91, 4.0, 46.31], [3.56, 7.53, 45.51], [-0.59, 4.96, 45.48], [-3.76, 4.99, 45.48], [0.43, 7.6, 45.44], [4.43, 4.79, 45.16], [0.23, 2.16, 45.11], [-4.59, 7.79, 45.11], [-0.44, 10.35, 45.09], [-2.09, 6.78, 44.23], [1.9, 5.75, 44.23], [-2.09, 9.17, 44.19], [1.85, 3.34, 44.17], [-0.1, 6.26, 43.84], [3.9, 6.27, 43.83], [-4.09, 6.27, 43.82], [-0.11, 0.61, 43.8], [1.86, 8.99, 43.48], [-2.09, 3.52, 43.46], [-6.09, 5.74, 43.42], [5.89, 6.77, 43.42], [-0.44, 4.7, 42.56], [3.41, 7.79, 42.54], [0.23, 7.82, 42.54], [-3.57, 4.78, 42.49], [0.43, 1.96, 42.22], [4.22, 4.99, 42.17], [-0.59, 10.62, 42.16], [-4.43, 7.52, 42.14], [1.9, 9.6, 41.29], [-2.1, 2.92, 41.28], [-6.08, 6.35, 41.24], [5.84, 6.17, 41.22], [-4.1, 3.44, 40.9], [-0.1, 3.44, 40.89], [-0.1, 9.09, 40.87], [3.89, 3.44, 40.86], [-2.14, 6.17, 40.53], [1.91, 6.35, 40.51], [-2.1, 8.57, 40.47], [1.9, 3.95, 40.47], [3.56, 7.53, 39.61], [-0.59, 4.96, 39.59], [-3.76, 4.99, 39.59], [0.43, 7.6, 39.55], [4.43, 4.79, 39.27], [0.23, 2.16, 39.22], [-4.59, 7.79, 39.21], [-0.44, 10.35, 39.19], [-2.09, 6.78, 38.34], [1.9, 5.75, 38.34], [-2.09, 9.17, 38.3], [1.85, 3.34, 38.28], [-0.1, 6.26, 37.95], [3.9, 6.27, 37.94], [-4.09, 6.27, 37.93], [-0.11, 0.61, 37.91], [1.86, 8.99, 37.58], [-2.09, 3.52, 37.57], [-6.09, 5.74, 37.53], [5.89, 6.77, 37.53], [-0.44, 4.7, 36.67], [3.41, 7.79, 36.64], [0.23, 7.82, 36.64], [-3.57, 4.78, 36.6], [0.47, 2.0, 36.41], [4.26, 4.96, 36.28], [-0.53, 10.65, 36.21], [-4.38, 7.5, 36.17], [1.91, 9.6, 35.42], [-2.09, 2.97, 35.4], [-6.12, 6.33, 35.4], [5.86, 6.18, 35.34], [-4.11, 3.41, 34.99], [-0.07, 3.44, 35.05], [-0.03, 9.08, 34.91], [3.89, 3.48, 34.93], [-2.19, 6.15, 34.75], [1.78, 6.32, 34.45], [-2.06, 8.5, 34.63], [1.95, 3.84, 34.53], [3.63, 7.57, 33.62], [-0.3, 5.2, 34.02], [-3.95, 5.08, 33.81], [0.43, 7.69, 33.43], [4.61, 4.86, 33.36], [0.11, 2.1, 33.52], [-4.26, 8.07, 32.97], [-0.46, 10.35, 33.31], [-2.11, 6.57, 32.55], [1.99, 5.73, 32.36], [-2.13, 8.92, 32.48], [1.7, 3.22, 32.28], [-0.2, 6.02, 32.11], [4.08, 6.34, 32.16], [-4.3, 6.2, 32.16], [-0.17, 0.64, 32.24], [1.82, 8.21, 30.73], [-2.35, 3.42, 31.06], [-6.26, 6.53, 31.67], [6.02, 6.88, 31.51], [-0.43, 4.15, 31.41], [3.5, 6.98, 30.19], [0.24, 6.88, 30.22], [-3.68, 5.61, 30.43]], "largest_force_eV_per_A": 0.072}, "notes_on_the_results": {"warnings": ["In the slab of BiScO₃, the elements' potentials have shifted from the bulk's by amounts that differ by 0.26 eV, and their mean places its edges.", "The joined cell has rearranged, moving an atom of Bi in BiScO₃ by 1.2 Å, and another search could end elsewhere.", "Alone, the slab of BiScO₃ has rearranged, moving an atom of Bi by 1.5 Å. Its bare levels are that slab's, and the work is measured against it."]}, "run_times": ["structure search with the learned potential PET-MAD and D3 (236 atoms): 618 s on 16 vCPUs (AMD EPYC).", "r²SCAN+rVV10 potentials and edges of a bulk crystal in our DFT code, 2 runs (2 to 20 atoms): 9 to 12 s each on 16 vCPUs (AMD EPYC, Intel Xeon).", "HSE06 band edges of a bulk crystal in our DFT code (2 atoms): 11 s on 16 vCPUs (Intel Xeon).", "HSE06 band edges of a bulk crystal in our DFT code (20 atoms): 8 s on 60 vCPUs (AMD EPYC).", "r²SCAN+rVV10 relaxation of a slab in our DFT code, 3 runs (96 to 236 atoms): 57 to 599 s each on 16 vCPUs (AMD EPYC, Intel Xeon).", "r²SCAN+rVV10 single point of a slab in our DFT code, 3 runs (96 to 236 atoms): 54 to 224 s each on 16 vCPUs (AMD EPYC, Intel Xeon)."]}